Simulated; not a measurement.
{"formula": "AuGeP", "space_group": "C2", "property": "effective masses", "method": {"name": "r²SCAN without spin–orbit coupling or phonons, as the bare bands' conductivity masses, averaged over each edge's carriers at 300 K", "program": "The DFT code and BoltzTraP2 26.3.1", "known_error": "In our tests against HSE06 with spin–orbit coupling, r²SCAN's mean masses were 8% off for the electrons of 12 semiconductors and 13% off for the holes of nine, which were mostly too light."}, "notes": ["A carrier's mass is the harmonic mean over directions.", "The distance to the next band is the least at one k-point, among the states within 0.1 eV of the edge.", "Spin–orbit coupling on its heavy atoms can change the masses markedly.", "Coordinates of k are in the reciprocal axes of the conventional cell."], "caution": "The crystal's structure or ground state is in some doubt; see the notes after the results.", "structure": {"cell": {"a": 7.347, "b": 6.091, "c": 6.162, "beta": 119.51}, "sites": [["Au", "4c", 0.2456, 0, 0.2577], ["Ge", "4c", 0.1901, 0.381, 0.0845], ["P", "4c", 0.1723, 0.1295, 0.579]], "relaxed_in": "r²SCAN", "starting_structure": "a guess, made by putting other elements into another crystal's structure, and relaxing or resizing it with learned potentials"}, "values": {"electron_mass_mₑ": 0.26, "electron_masses_by_direction_mₑ": {"at 12° from a": 0.16, "at 12° from the normal to the ab plane": 0.24, "along b": 1.1}, "electron_density_of_states_mass_mₑ": 0.51, "effective_density_of_conduction_states_at_300_K_per_cm3": 9.1e+18, "conduction_bottom_at": "near k = (0.54, 0, −0.68)", "distance_to_the_next_conduction_band_eV": 1.25, "hole_mass_mₑ": 0.25, "hole_masses_by_direction_mₑ": {"at 16° from c": 0.12, "along b": 0.39, "at 16° from the normal to the bc plane": 1.4}, "hole_density_of_states_mass_mₑ": 1.1, "effective_density_of_valence_states_at_300_K_per_cm3": 2.8e+19, "valence_top_at": "near k = (0.65, 0, −0.31)", "distance_to_the_next_valence_band_eV": 0.44}, "ground_state": {"method": "r²SCAN", "program": "dft", "energy_above_hull_meV_per_atom": 35, "magnetic_order": "none"}, "notes_on_the_results": {"notes": ["The valence band comes within 0.02 eV of its top at a point near k = (0.36, 0, −0.41) too.", "The remaining notes are on the crystal's structure and ground state.", "The crystal lies 35 meV per atom above another structure of this formula, one from our own calculations in space group Cc.", "In r²SCAN, a gap as narrow as this crystal's is often half the real one, or less."]}, "run_times": {"this_property": ["r²SCAN single point with band energies, 3 runs (6 atoms, 175 k-points): from 12 s (bands at 2 k-points) to 21 s (bands at 245 k-points) on 4 vCPUs (AMD EPYC), summing to 53 s.", "r²SCAN single point with band energies, 3 runs (6 atoms, 175 k-points): from 7 s (bands at 320 k-points) to 13 s (bands at 277 k-points) on 16 vCPUs (AMD EPYC), summing to 30 s.", "BoltzTraP2, band interpolation and Boltzmann transport (6 atoms, 2 bands, 610 irreducible k-points): 8 s on 4 vCPUs (AMD EPYC).", "Together these used 12 vCPU-minutes."]}}